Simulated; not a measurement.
{"series": "Paramagnetic Rh on a site of a group-IV crystal, at the charge 0, with S = 1/2", "what_changes": "the host or the site, and with them perhaps the atom that holds the spin", "about": "These values are gathered from the members' own records, and the series may have further members that aren't given here. A pair of members is compared in the methods that have both. The methods disagree on it if two put it in opposite orders, each by more than any stated margin, and it's otherwise too close to tell if one is within that margin. Signs are counted likewise. A percentage is null where the mean size is within the margin. Agreement between methods doesn't show that they're right.", "quantities": [{"quantity": "the isotropic hyperfine coupling of ¹⁰³Rh, in MHz", "methods_and_checks": ["These are calculated by DFT in VASP, in HSE06, a dielectric-dependent PBE0, r²SCAN and PBEsol, all at HSE06's static structure, with no spin–orbit coupling. Even in the hybrids, a small isotropic part can be off by tens of per cent or more for that reason, as each record's tests on radicals show. Each cell has one k-point. For the same spin density a coupling goes as 1/S. Against measured couplings, HSE06's median error in size was 7% for nuclei other than transition-metal guests' own, which passed our check, and 39% for those, which missed it: d³ and d⁵ ions were too small, and the d⁷ and d⁸ ions of Co, Ni and Cu too large."], "members": [{"member": "Rh_C(0) in diamond", "HSE06": -8.56, "DD-PBE0": -9.26, "r²SCAN": -4.92, "PBEsol": -14.1}, {"member": "Rh_Si(0) in 3C-SiC", "note": "its own record has a further note", "HSE06": 16.2, "DD-PBE0": 12.7, "r²SCAN": 15.1, "PBEsol": 3.23}, {"member": "Rh_Si(0) in 4H-SiC", "note": "on the hexagonal site of Si", "HSE06": 22.0, "DD-PBE0": 18.7, "r²SCAN": 23.2, "PBEsol": 8.9}, {"member": "Rh_Si(0) in silicon", "note": "its own record has a further note. The energy changes little in HSE06 as the spin is shared otherwise among its atoms, so a real centre may share it otherwise, or show an average.", "HSE06": 7.38, "DD-PBE0": 5.96, "r²SCAN": 8.77, "PBEsol": 1.92}], "agreement": {"margin": 1.0, "all methods": {"on_each_member's_sign": {"agree": 4, "disagree": 0}, "on_each_pair's_order": {"agree": 6, "disagree": 0}}, "DD-PBE0 against HSE06": {"on_each_member's_sign": {"agree": 4, "disagree": 0}, "on_each_pair's_order": {"agree": 6, "disagree": 0}, "mean_difference": -2.23, "mean_absolute_difference_as_percent_of_the_mean_size": 16.5, "mean_absolute_difference_in_changes_between_members_as_percent_of_their_mean_size": 10.2}, "r²SCAN against HSE06": {"on_each_member's_sign": {"agree": 4, "disagree": 0}, "on_each_pair's_order": {"agree": 6, "disagree": 0}, "mean_difference": 1.28, "mean_absolute_difference_as_percent_of_the_mean_size": 13.5, "mean_absolute_difference_in_changes_between_members_as_percent_of_their_mean_size": 14.3}, "PBEsol against HSE06": {"on_each_member's_sign": {"agree": 4, "disagree": 0}, "on_each_pair's_order": {"agree": 6, "disagree": 0}, "mean_difference": -9.27, "mean_absolute_difference_as_percent_of_the_mean_size": 68.5, "mean_absolute_difference_in_changes_between_members_as_percent_of_their_mean_size": 30.2}}}, {"quantity": "the net spin in the space that is nearer to the guest than to any other atom, in electrons", "methods_and_checks": ["These are calculated by DFT in VASP, in HSE06, a dielectric-dependent PBE0, r²SCAN and PBEsol, all at HSE06's static structure, with no spin–orbit coupling. Even in the hybrids, a small isotropic part can be off by tens of per cent or more for that reason, as each record's tests on radicals show. Each cell has one k-point. For the same spin density a coupling goes as 1/S. Against measured couplings, HSE06's median error in size was 7% for nuclei other than transition-metal guests' own, which passed our check, and 39% for those, which missed it: d³ and d⁵ ions were too small, and the d⁷ and d⁸ ions of Co, Ni and Cu too large."], "members": [{"member": "Rh_C(0) in diamond", "HSE06": 0.288, "DD-PBE0": 0.284, "r²SCAN": 0.271, "PBEsol": 0.265}, {"member": "Rh_Si(0) in 3C-SiC", "note": "its own record has a further note", "HSE06": 0.353, "DD-PBE0": 0.299, "r²SCAN": 0.261, "PBEsol": 0.15}, {"member": "Rh_Si(0) in 4H-SiC", "note": "on the hexagonal site of Si", "HSE06": 0.422, "DD-PBE0": 0.398, "r²SCAN": 0.396, "PBEsol": 0.345}, {"member": "Rh_Si(0) in silicon", "note": "its own record has a further note. The energy changes little in HSE06 as the spin is shared otherwise among its atoms, so a real centre may share it otherwise, or show an average.", "HSE06": 0.224, "DD-PBE0": 0.209, "r²SCAN": 0.211, "PBEsol": 0.172}], "agreement": {"margin": 0.02, "all methods": {"on_each_member's_sign": {"agree": 4, "disagree": 0}, "on_each_pair's_order": {"agree": 4, "disagree": 2}}, "DD-PBE0 against HSE06": {"on_each_member's_sign": {"agree": 4, "disagree": 0}, "on_each_pair's_order": {"agree": 5, "disagree": 0, "too_close_to_tell": 1}, "mean_difference": -0.0242, "mean_absolute_difference_as_percent_of_the_mean_size": 7.5, "mean_absolute_difference_in_changes_between_members_as_percent_of_their_mean_size": 24.1}, "r²SCAN against HSE06": {"on_each_member's_sign": {"agree": 4, "disagree": 0}, "on_each_pair's_order": {"agree": 5, "disagree": 0, "too_close_to_tell": 1}, "mean_difference": -0.037, "mean_absolute_difference_as_percent_of_the_mean_size": 11.5, "mean_absolute_difference_in_changes_between_members_as_percent_of_their_mean_size": 37.3}, "PBEsol against HSE06": {"on_each_member's_sign": {"agree": 4, "disagree": 0}, "on_each_pair's_order": {"agree": 4, "disagree": 2}, "mean_difference": -0.0887, "mean_absolute_difference_as_percent_of_the_mean_size": 27.6, "mean_absolute_difference_in_changes_between_members_as_percent_of_their_mean_size": 85.7}}}]}